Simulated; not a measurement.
{"property": "local vibrational modes of a defect", "host": "wurtzite ZnO", "formula": "ZnO", "defect": "an interstitial H", "symbol": "H_i", "charge": "+1", "space_group_of_the_host": "P6_3mc", "series": ["Local modes of an interstitial atom in wurtzite ZnO", "Local modes of H_i in wurtzite ZnO, by charge", "Local modes of H_i(+1) across hosts"], "method": "Every value is calculated by DFT, and not measured, in the plane-wave PAW program VASP 6.6.1, and is in the meta-GGA r²SCAN unless it's under another method's name. The cell has 72 sites, on the lattice of r²SCAN in our DFT code, with one mean-value k-point, a cutoff of 500 eV and the PAW files H_GW, O_GW_new and Zn_GW. Its charge has a uniform background, and its forces no correction for that. Each run began with a rough one in PBEsol, from neutral atoms, whose mismatch in charge can set off a BRMIX warning there. The form and spin that it starts from were the lowest at this charge in HSE06, in a search of many sites, shapes and spins in our DFT code, on an earlier build, in which this charge is stable for some Fermi levels. That leaves out states whose carrier spreads into the host's bands. Such a search misses a lower form in about 4% of cases. r²SCAN relaxed that start, and moved the light atom (H#1) by ±0.02 Å along three axes. The other force constants began as the perfect supercell's in r²SCAN, with guessed springs for new bonds. Those that a local mode needs were then calculated, by further moves along it, until at least 95% of it lay along calculated moves. That analysis is by our own code. To compare methods, the screened hybrid HSE06 and the GGAs PBEsol and RPBE were each set to relax the defect in that cell, and to move it there along the highest of those modes, up to three (only the highest of a degenerate set), allowing for a small change in their shape. All keep that one lattice. Each method's own would change its values. A stretch's anharmonic levels solve Schrödinger's equation on r²SCAN's curve along that mode alone. That leaves out its coupling to bends, rotation and the neighbours' own motion, which matters most for H between two atoms or in a strong hydrogen bond. There is no dispersion term, spin–orbit coupling, temperature or zero-point expansion of the lattice.", "lab_check": "For modes of H, r²SCAN passed a check against 43 measured lines, mostly stretches, in Si, Ge, III–V and II–VI compounds and oxides. Taking the anharmonic fundamental where one is given, it was 3.3% off on average and 12% at worst, and its changes between defects in one host were 15% off, with the right sign in all 61 that were over 3%. Ten of those stretches have only a harmonic value, which was 5% too high on average. With the same anharmonic shifts, HSE06 was about 4% off (mostly too high), PBEsol 6% (mostly too low) and RPBE 3%. Over both H and heavier atoms, 45 isotope shifts were 4.6% off. Most of the measured lines were read in abstracts, reviews and tables, and no mode in a gap of the host's bands was among them.", "known_error": "In 95 defects in oxides, nitrides and other crystals with wide gaps, a cell of about twice this size changed local modes by 0.5% on average and 2.6% at most, but for one that relaxed otherwise. A 2×2×2 k-mesh changed those of about 120 defects by 0.2% on average and 3% at most. Harder PAW files at 950 eV changed 115 defects' modes by 0.5% on average and 7% at most. Moving every atom changed three defects' by at most 0.2%. A mode near a band's edge can count as local in one cell and not in another, and one can be missed if it's weakly localised, above all in a gap, or if it lies mostly on a displaced neighbour. Under 1,000 cm⁻¹ HSE06's values, which come from its forces, are now and then rough. ", "definitions": "A local mode here lies outside the perfect crystal's phonon bands (over 1% above their top, or in a gap and 2.5% clear of them), and has at least 30% of its kinetic energy on the light atoms and their neighbours. The defect's other atoms may have modes of their own, which are given apart, and only where they were calculated and lie over 2% above the bands. The point group is that of the atoms within about 3 Å of the defect, to 0.05 Å. Modes that it makes degenerate are given as one, at their mean, since the cell's shape and its k-points can split them, and can lower the point group too. Wavenumbers are harmonic unless they're called anharmonic, and are for each element's commonest isotope. Whether a mode shows in infrared absorption or Raman scattering isn't calculated. A light atom's force constants and own wavenumbers are with every other atom held, along its three principal axes, and aren't lines of a spectrum. Its quartiles are those of the wavenumbers among which its kinetic energy along that axis is shared once all atoms move. Inside the host's bands these are rough, since they rest mostly on the perfect crystal's force constants, and are no sharp lines. A small v is a vacancy.", "structure_in_r²SCAN": {"shape": "One H lies between the sites, with 1 O at 0.97 Å. Of the host's other atoms, these have drawn apart: Zn–O from 1.98 to 3.05 Å.", "point_group": "C3v", "atoms_Å": {"H#1": "0.000 0.000 0.000", "O#2": "0.000 -0.007 0.966", "Zn#3": "-0.003 -0.014 -2.081"}, "largest_force_left_eV/Å": 0.007}, "electrons_in_r²SCAN": {"net_spin_μB": 0, "least_gap_within_one_spin_at_the_k_point_eV": 2.27, "energies_of_other_net_spins_above_it_unrelaxed_eV": {"2 μB": 2.25}}, "top_of_the_host's_phonon_bands_in_r²SCAN": "584 cm⁻¹, from the force constants of a perfect cell of 140 sites. Those lack the long-range field of the longest longitudinal optical waves, which may lie higher, or in a gap. Without that field a gap among the optical bands can also close, and a mode in it then isn't listed.", "local_modes": [{"r²SCAN_wavenumber_cm⁻¹": 3696, "degeneracy": 1, "lies": "533% above the host's phonon bands", "motion": "It mainly stretches O#2–H#1.", "shares_of_its_kinetic_energy": {"H#1": 0.94, "O#2": 0.06}, "moves_for_a_longest_of_1": {"H#1": "0.00 0.01 -1.00", "O#2": "0.00 0.00 0.06"}, "changes_of_bonds_with_those_moves": {"H#1–O#2": 1.06}, "direction_of_H#1's_move": "0° from the c axis", "isotopes_in_r²SCAN": [{"change": "D in place of H at H#1", "wavenumber_cm⁻¹": 2687, "shift_cm⁻¹": -1008.6, "ratio_of_H's_to_D's": 1.375}, {"change": "¹⁸O in place of ¹⁶O at O#2", "wavenumber_cm⁻¹": 3684, "shift_cm⁻¹": -11.6}], "anharmonic_in_r²SCAN": {"fundamental_cm⁻¹": 3514, "change_from_the_harmonic_%": -4.9, "first_overtone_cm⁻¹": 6843, "fundamental_with_D_cm⁻¹": 2592, "ratio_of_H's_to_D's": 1.356, "change_in_O#2–H#1_in_Å_and_energy_in_eV": ["-0.250 2.954", "-0.125 0.508", "0.000 0.000", "0.125 0.278", "0.250 0.853", "0.375 1.496", "0.499 2.125"]}, "by_method_cm⁻¹": {"r²SCAN": 3696, "HSE06": 3844, "PBEsol": 3539, "RPBE": 3627}, "methods'_range_as_%_of_their_mean": 8.3}, {"r²SCAN_wavenumber_cm⁻¹": 626, "degeneracy": 2, "split_in_this_cell_into_cm⁻¹": [629, 624], "lies": "7% above the host's phonon bands", "motion": "H#1 moves across its bond to O#2: a bend, or wag.", "shares_of_its_kinetic_energy": {"H#1": 0.67, "O#2": 0.13}, "isotopes_in_r²SCAN": [{"change": "D in place of H at H#1", "no_value": "It then mixes with other modes, or no longer counts as local."}], "by_method_cm⁻¹": {"r²SCAN": 629, "HSE06": 640, "PBEsol": 634, "RPBE": 602}, "methods'_range_as_%_of_their_mean": 6.0}, {"r²SCAN_wavenumber_cm⁻¹": 335, "degeneracy": 1, "lies": "in the gap between the host's phonon bands, from 269 to 379 cm⁻¹", "motion": "It's mostly a motion of other atoms, with under a tenth of its kinetic energy on H#1.", "shares_of_its_kinetic_energy": {"O#2": 0.65, "H#1": 0.04}, "moves_for_a_longest_of_1": {"H#1": "-0.01 -0.08 0.97", "O#2": "0.00 -0.02 1.00", "Zn#3": "0.00 -0.01 -0.06"}, "isotopes_in_r²SCAN": [{"change": "D in place of H at H#1", "wavenumber_cm⁻¹": 328, "shift_cm⁻¹": -6.4, "ratio_of_H's_to_D's": 1.019}, {"change": "¹⁸O in place of ¹⁶O at O#2", "wavenumber_cm⁻¹": 322, "shift_cm⁻¹": -12.9}], "by_method_cm⁻¹": {"r²SCAN": 335, "HSE06": 342, "PBEsol": 331, "RPBE": 344}, "methods'_range_as_%_of_their_mean": 3.8}], "light_atoms_in_r²SCAN": [{"atom": "H#1", "neighbours_Å": {"O#2": 0.966}, "principal_axes": [{"axis": "0.00 -0.01 1.00", "force_constant_eV/Å²": 47.8, "own_wavenumber_cm⁻¹": 3591, "quartiles_cm⁻¹": [3700, 3700, 3700]}, {"axis": "0.91 -0.40 0.00", "force_constant_eV/Å²": 1.25, "own_wavenumber_cm⁻¹": 580, "quartiles_cm⁻¹": [560, 630, 630]}, {"axis": "0.40 0.91 0.01", "force_constant_eV/Å²": 1.22, "own_wavenumber_cm⁻¹": 573, "quartiles_cm⁻¹": [560, 620, 620]}], "harmonic_zero_point_energy_saved_by_D_meV": 83}], "bonds_by_method_Å": {"H#1–O#2": {"r²SCAN": 0.966, "HSE06": 0.959, "PBEsol": 0.981, "RPBE": 0.971}}, "host_crystal": {"primitive_cell_Å": ["3.2354 0.0000 0.0000", "-1.6177 2.8020 0.0000", "0.0000 0.0000 5.2115"], "supercell_matrices": {"72 sites": [[-1, -3, -1], [1, 3, -1], [3, 0, -1]]}}, "run_times": ["r²SCAN relaxation, force constants and local modes, in VASP, in the small cell (73 atoms): 18,355 s on 16 vCPUs (AMD EPYC).", "HSE06 relaxation and displacements, in VASP, in the small cell (73 atoms): 2,830 s on 32 vCPUs (AMD EPYC).", "PBEsol relaxation and displacements, in VASP, in the small cell (73 atoms): 529 s on 16 vCPUs (AMD EPYC).", "RPBE relaxation and displacements, in VASP, in the small cell (73 atoms): 841 s on 16 vCPUs (AMD EPYC).", "r²SCAN single point at another spin, in VASP, in the small cell (73 atoms): 246 s on 16 vCPUs (AMD EPYC)."]}